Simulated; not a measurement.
{"material": "P-3m1 Ta₂C(10-10) on Cm B₄C(010)", "family": "metals on semiconductors and insulators", "design": {"substrate": "B4C", "film": "Ta2C", "fit": 1}, "method": "One abrupt interface between two stoichiometric slabs in vacuum, at 0 K, with the film strained to the substrate. Indices are on the axes of each space group's standard setting. Each crystal was relaxed beforehand in r²SCAN+rVV10 in VASP. The learned potential PET-MAD ranked its faces and endings, and with D3 chose the arrangement, and but for magnetic metals and some other magnets set the film's thinning and inner displacements and each slab's far face, which DFT holds as they are. r²SCAN+rVV10 in our DFT code (PAW, 480 eV, dipole correction) relaxed up to 6 Å on each side of the interface, and the same atoms of each slab alone, for up to three pairs of endings. The values are those of the pair with the highest work of separation less the cost of its two cuts, which is the potential's less what the bare slabs gain in DFT. Band edges are those of the unstrained bulk crystals in HSE06, plus any spin–orbit shift from r²SCAN in VASP, lined up by the atoms' potentials in each slab's middle, and followed to the interface along any field there.", "check_against_measurements": {"summary": "The barriers were compared with published measurements on 249 pairs, whatever face was measured and with a pair's two barriers related by its measured gap, and were 0.45 eV off for electrons and 0.53 for holes (root mean square), with the largest misses on wide gaps. Their differences between two substrates under one metal beat predicting none, though for electrons only narrowly without the gaps of over 5 eV, but those between two metals on one substrate didn't: they were 0.44 eV off against 0.38, though 70% of those measured at 0.2 eV or more had the right sign. The works were compared with those of 62 pairs, mostly from liquid drops on ceramics or glass and then raised by 28% (the median by which the solid metals' calculated surface energies exceed their liquids' measured surface tensions), and were 0.76 J/m² too high on average, most of all on nitrides, SiC and diamond, and their differences were worse than predicting none (1.04 against 0.54 J/m²). The dipole is unchecked. Where two metals' barriers were calculated to differ by 0.65 eV or more, the measured difference was typically a third of that, so a ranking of metals is the calculation's, and may not hold in real contacts. The 25 electron barriers that were calculated at 0.6 eV or less, with 1.5 eV or more for holes, were 0.5 eV too low on average. About a fifth of the library was added after this comparison: most of its magnets, ordered alloys and semimetals, every crystal of over 24 atoms, and those with Pr, Nd or a noble gas. Eleven electron barriers with those metals, seven of them Cr's, were then 0.77 eV off, or 0.43 without Cr on BN, which was 2.2 eV too low. Three more were stopped unfinished.", "properties": {"electron barrier": {"bar": "missed, with an error in a change of substrate of 0.63 eV, against a bar of 0.40 and 1.31 for predicting no change", "least_change_taken_as_resolved": "0.65 eV"}, "hole barrier": {"bar": "missed, with an error in a change of substrate of 0.80 eV, against a bar of 0.40 and 1.71 for predicting no change", "least_change_taken_as_resolved": "0.8 eV"}}, "failed": {"a barrier's change between two metals on one substrate": "an error of 0.44 eV, against a bar of 0.40 and 0.38 for predicting no change", "work of separation": "an error in a change of 1.04 J/m², against a bar of 0.45 and 0.54 for predicting no change"}}, "known_limit": "Against measurements of liquid metals on crystals with a gap, this method's works of separation did worse than predicting no change. They are those of ideal, clean faces, and can be many times the measured ones, above all on diamond, SiC and nitrides.", "warnings": ["B₄C is a small ordered cell, which stands for a crystal whose mixed atoms are usually disordered. Its gap and band edges may differ from a random one's by a few tenths of an eV.", "Real boron carbide's gap is much narrower than any ordered cell's.", "Nothing tests how far the two crystals would react in time, or whether this interface could be grown. Other faces, endings or oxygen contents can give very different values."], "caution": "Some of these results are doubtful; see the notes after them.", "substrate": {"formula": "B4C", "space_group": "Cm", "lattice_lengths_A": [8.747, 5.592, 5.041], "face": "(010)", "cells_in_the_ending": 1, "outer_planes_before_relaxing": "B₂, B₂ at 0.5 Å, B₄C₃ at 1.4 Å, B₂ at 2.3 Å", "on_the_relaxed_bare_face": "each element's outermost atom lies at a depth of 0.0 Å for B and 1.6 Å for C", "hse06_gap_eV": 3.78, "r2scan_rvv10_gap_without_spin_orbit_coupling_eV": 3.19, "spin_orbit_coupling_included": false, "bare_ionisation_energy_eV": 6.37, "bare_electron_affinity_eV": 2.59}, "film": {"formula": "Ta2C", "space_group": "P-3m1", "lattice_lengths_A": [3.103, 3.103, 4.935], "face": "(10-10)", "cells_in_the_ending": 1, "outer_planes_before_relaxing": "Ta, Ta at 0.9 Å, C at 1.8 Å, Ta at 2.7 Å", "on_the_relaxed_bare_face": "each element's outermost atom lies at a depth of 0.0 Å for Ta and 1.7 Å for C", "note": "The lattice lengths are the unstrained crystal's, and the bare levels the strained film's.", "bare_work_function_eV": 4.25}, "fit": "8 cells of Ta₂C(10-10) on 3 of B₄C(010), with [0001] along [102], in 115.9 Å² and 390 atoms; the film is strained by −0.8% and −4.6% in the plane and +1.9% along its normal", "values": {"electron_barrier_eV": 2.13, "hole_barrier_eV": 1.65, "work_of_separation_J_per_m2": 4.89, "shortest_distance_across_A": 2.15, "interface_dipole_eV": -0.47}, "standard_errors": {}, "definitions": {"electron_barrier_eV": "The substrate's conduction edge less the Fermi level.", "hole_barrier_eV": "The Fermi level less the substrate's valence edge.", "work_of_separation_J_per_m2": "The energy to part the interface into two relaxed slabs, with the film still strained.", "shortest_distance_across_A": "The shortest distance between an atom of the substrate and one of the film.", "interface_dipole_eV": "How far joining raises the film's levels against the substrate's, from where a common vacuum level puts them."}, "search": ["the learned potential PET-MAD, with D3's dispersion, relaxed 96 placings of 6 pairs of endings, and has a work of separation of 5.12 J/m² for this one", "B₄C ends, before relaxing and in one cell of its face, in B₂, B₂ at 0.5 Å, B₄C₃ at 1.4 Å, B₂ at 2.3 Å", "Ta₂C ends, before relaxing and in one cell of its face, in Ta, Ta at 0.9 Å, C at 1.8 Å, Ta at 2.7 Å"], "other_endings": ["in the same DFT with B₄C ending in B, B₂ at 0.5 Å, B at 1.0 Å, B₄C₃ at 1.9 Å (the cut goes through a plane of B₂, and leaves it partly filled, with B), which ranks 0.19 J/m² behind: electron barrier 2.35 eV, hole barrier 1.44 eV, dipole −0.43 eV and work of separation 4.37 J/m², with a bare ionisation energy of 6.12 eV for B₄C and Ta–B nearest across (its joined cell's furthest atom, of B, moved 2.08 Å; less sure, for states deep in a bare slab's gap and a rearranged joined cell)", "in the same DFT with B₄C ending in B, B₂ at 0.5 Å, B at 1.0 Å, B₄C₃ at 1.9 Å (the cut goes through a plane of B₂, and leaves it partly filled, with B) and Ta₂C ending in Ta, C at 0.9 Å, Ta at 1.8 Å, Ta at 2.7 Å, which ranks 0.39 J/m² behind: electron barrier 2.44 eV, hole barrier 1.34 eV, dipole −0.90 eV and work of separation 3.77 J/m², with a bare ionisation energy of 6.12 eV for B₄C, a bare work function of 3.87 eV for Ta₂C and C–B nearest across (its joined cell's furthest atom, of Ta, moved 2.42 Å; less sure, for states deep in a bare slab's gap, a rearranged joined cell and the start of a reaction or of mixing)"], "bonding": "shortest distance across 2.15 Å (Ta–B, the film's atom first); contacts within 1.17 times their covalent radii and 0.7 Å of both atoms' shortest: Ta–B 37.9 per nm² at 2.15–2.92 Å, Ta–C 7.8 per nm² at 2.35–2.63 Å", "structure": {"cell_A": [[5.872, 7.666, 0.0], [-9.252, 7.666, 0.0], [0.0, 0.0, 43.2]], "symbols": "B B B B B B B B C C C B B B B B B B B B B B B C C C B B B B B B B B B B B B C C C B B B B B B B B B B B B C C C B B B B B B B B B B B B C C C B B B B B B B B B B B B C C C B B B B B B B B B B B B C C C B B B B B B B B B B B B C C C B B B B B B B B B B B B C C C B B B B B B B B B B B B C C C B B B B B B B B B B B B C C C B B B B B B B B B B B B C C C B B B B B B B B B B B B C C C B B B B B B B B B B B B C C C B B B B B B B B B B B B C C C B B B B B B B B B B B B C C C B B B B B B B B B B B B C C C B B B B B B B B B B B B C C C B B B B C Ta Ta C Ta Ta C Ta Ta C Ta Ta C Ta Ta C Ta Ta C Ta Ta C Ta Ta C Ta Ta C Ta Ta C Ta Ta C Ta Ta C Ta Ta C Ta Ta C Ta Ta C Ta Ta C Ta Ta C Ta Ta C Ta Ta C Ta Ta C Ta Ta C Ta Ta C Ta Ta C Ta Ta C Ta Ta C Ta Ta C Ta Ta C Ta Ta C Ta Ta C Ta Ta C Ta Ta C Ta Ta C Ta Ta C Ta Ta C Ta Ta C Ta Ta C Ta Ta C Ta Ta C Ta Ta C Ta Ta", "substrate_atoms": 270, "positions_from_the_learned_potential_A": [[-1.21, 12.54, 6.59], [-5.67, 5.7, 6.59], [0.2, 11.83, 7.12], [-7.07, 6.41, 7.13], [-1.31, 11.43, 7.9], [-4.58, 5.27, 7.91], [-5.52, 6.82, 7.88], [-0.91, 9.14, 7.65], [-2.15, 12.97, 7.93], [0.1, 8.23, 8.01], [-1.94, 10.05, 8.0], [-7.11, 6.59, 8.84], [0.25, 11.68, 8.84], [0.87, 8.69, 9.26], [-2.68, 9.57, 9.26], [-5.61, 5.76, 9.33], [-1.25, 12.51, 9.34], [-2.69, 7.86, 9.81], [0.87, 10.39, 9.81], [-4.21, 7.67, 10.7], [-1.67, 9.08, 10.7], [-2.64, 10.59, 10.7], [-3.04, 12.98, 10.75], [-0.03, 9.17, 10.71], [-1.96, 12.05, 10.71], [-4.94, 6.26, 10.7], [0.86, 10.4, 11.6], [-2.68, 7.86, 11.61], [-1.24, 12.52, 12.06], [-5.61, 5.76, 12.08], [-2.67, 9.59, 12.12], [0.87, 8.68, 12.14], [0.26, 11.69, 12.59], [-7.12, 6.57, 12.6], [-1.28, 11.5, 13.5], [-4.61, 5.25, 13.5], [-5.58, 6.77, 13.5], [-0.95, 9.15, 13.5], [-2.13, 13.01, 13.5], [0.14, 8.22, 13.5], [-2.02, 10.1, 13.5], [-7.12, 6.57, 14.4], [0.26, 11.69, 14.41], [0.87, 8.68, 14.86], [-2.67, 9.59, 14.87], [-5.61, 5.76, 14.92], [-1.24, 12.52, 14.93], [-2.68, 7.86, 15.39], [0.86, 10.4, 15.39], [-4.21, 7.66, 16.29], [-1.68, 9.08, 16.29], [-2.64, 10.6, 16.29], [-3.06, 12.99, 16.29], [-0.03, 9.17, 16.29], [-1.97, 12.06, 16.29], [-4.95, 6.27, 16.29], [0.86, 10.4, 17.19], [-2.68, 7.86, 17.2], [-1.24, 12.52, 17.65], [-5.61, 5.76, 17.67], [-2.67, 9.59, 17.72], [0.87, 8.68, 17.73], [0.26, 11.69, 18.18], [-7.12, 6.57, 18.19], [-1.28, 11.52, 19.08], [-4.61, 5.27, 19.1], [-5.56, 6.77, 19.07], [-0.9, 9.16, 19.04], [-2.13, 12.99, 19.1], [0.14, 8.17, 19.05], [-1.99, 10.1, 19.06], [-7.11, 6.57, 19.94], [0.26, 11.69, 19.96], [0.88, 8.56, 20.38], [-2.71, 9.61, 20.39], [-5.58, 5.83, 20.53], [-1.17, 12.56, 20.5], [-2.82, 7.85, 20.94], [0.77, 10.29, 20.83], [-4.38, 7.82, 21.97], [-1.67, 8.97, 21.68], [-2.44, 10.67, 21.74], [-2.94, 12.69, 22.67], [-0.08, 8.97, 21.63], [-1.63, 12.06, 21.89], [-5.09, 6.4, 21.98], [-0.74, 11.18, 22.96], [-2.82, 8.02, 22.7], [-2.13, 9.78, 23.16], [0.55, 10.0, 22.64], [3.0, 4.87, 6.59], [-4.84, 13.37, 6.59], [-4.84, 11.83, 7.12], [3.01, 6.41, 7.13], [-6.36, 11.43, 7.9], [-3.75, 12.94, 7.91], [4.56, 6.82, 7.88], [-5.95, 9.14, 7.65], [2.06, 5.3, 7.93], [-4.94, 8.23, 8.01], [-6.98, 10.05, 8.0], [2.97, 6.59, 8.84], [-4.79, 11.68, 8.84], [-4.17, 8.69, 9.26], [-7.72, 9.57, 9.26], [-4.78, 13.43, 9.33], [2.96, 4.85, 9.34], [-7.73, 7.86, 9.81], [-4.17, 10.39, 9.81], [-0.0, 0.01, 10.7], [-6.71, 9.08, 10.7], [1.57, 2.93, 10.7], [1.17, 5.32, 10.75], [-5.07, 9.17, 10.71], [2.25, 4.38, 10.71], [-4.11, 13.93, 10.7], [-4.18, 10.4, 11.6], [-7.72, 7.86, 11.61], [2.97, 4.85, 12.06], [-4.78, 13.42, 12.08], [-7.72, 9.59, 12.12], [-4.17, 8.68, 12.14], [-4.79, 11.69, 12.59], [2.97, 6.57, 12.6], [-6.32, 11.5, 13.5], [-3.78, 12.92, 13.5], [4.5, 6.77, 13.5], [-5.99, 9.15, 13.5], [2.08, 5.34, 13.5], [-4.9, 8.22, 13.5], [-7.06, 10.1, 13.5], [2.97, 6.57, 14.4], [-4.79, 11.69, 14.41], [-4.17, 8.68, 14.86], [-7.72, 9.59, 14.87], [-4.78, 13.42, 14.92], [2.97, 4.85, 14.93], [-7.72, 7.86, 15.39], [-4.18, 10.4, 15.39], [-3.38, 15.33, 16.29], [-6.72, 9.08, 16.29], [1.57, 2.94, 16.29], [1.15, 5.32, 16.29], [-5.07, 9.17, 16.29], [2.24, 4.39, 16.29], [-4.12, 13.93, 16.29], [-4.18, 10.4, 17.19], [-7.72, 7.86, 17.2], [2.97, 4.85, 17.65], [-4.78, 13.42, 17.67], [-7.72, 9.59, 17.72], [-4.17, 8.68, 17.73], [-4.79, 11.69, 18.18], [2.97, 6.57, 18.19], [2.94, 3.85, 19.11], [-3.76, 12.92, 19.14], [4.52, 6.75, 19.12], [-6.03, 9.15, 18.98], [2.09, 5.34, 19.11], [-4.93, 8.23, 19.01], [-7.08, 10.13, 19.07], [3.01, 6.54, 20.01], [-4.77, 11.73, 20.04], [-4.23, 8.71, 20.34], [1.41, 1.99, 20.35], [-4.71, 13.41, 20.64], [3.01, 4.88, 20.57], [-7.76, 7.86, 20.83], [-4.2, 10.48, 21.04], [-3.26, 15.23, 21.85], [-6.79, 9.1, 21.56], [1.56, 3.01, 21.76], [0.88, 5.29, 21.64], [-5.23, 9.16, 21.45], [2.11, 4.49, 21.82], [-3.86, 13.81, 21.99], [-3.69, 10.94, 22.96], [-7.54, 7.95, 22.64], [-7.51, 9.63, 23.1], [-4.99, 9.83, 22.77], [-2.04, 4.87, 6.59], [-0.63, 5.7, 6.59], [-0.63, 4.17, 7.12], [-2.03, 6.41, 7.13], [-2.15, 3.76, 7.9], [0.46, 5.27, 7.91], [-0.48, 6.82, 7.88], [-1.74, 1.48, 7.65], [-2.98, 5.3, 7.93], [5.14, 8.23, 8.01], [-2.77, 2.39, 8.0], [-2.07, 6.59, 8.84], [-0.58, 4.01, 8.84], [0.04, 1.02, 9.26], [2.36, 9.57, 9.26], [-0.56, 5.76, 9.33], [-2.08, 4.85, 9.34], [2.35, 7.86, 9.81], [0.04, 2.72, 9.81], [0.83, 7.67, 10.7], [3.37, 9.08, 10.7], [-3.47, 2.93, 10.7], [-3.87, 5.32, 10.75], [-0.86, 1.5, 10.71], [-2.79, 4.38, 10.71], [0.1, 6.26, 10.7], [0.03, 2.73, 11.6], [2.36, 7.86, 11.61], [-2.07, 4.85, 12.06], [-0.57, 5.76, 12.08], [2.37, 9.59, 12.12], [0.04, 1.02, 12.14], [-0.58, 4.02, 12.59], [-2.08, 6.57, 12.6], [-2.11, 3.83, 13.5], [0.43, 5.25, 13.5], [-0.54, 6.77, 13.5], [-1.78, 1.49, 13.5], [-2.96, 5.34, 13.5], [5.18, 8.22, 13.5], [-2.85, 2.44, 13.5], [-2.08, 6.57, 14.4], [-0.58, 4.02, 14.41], [0.04, 1.02, 14.86], [2.37, 9.59, 14.87], [-0.57, 5.76, 14.92], [-2.07, 4.85, 14.93], [2.36, 7.86, 15.39], [0.03, 2.73, 15.39], [0.83, 7.66, 16.29], [3.36, 9.08, 16.29], [-3.47, 2.94, 16.29], [-3.89, 5.32, 16.29], [-0.86, 1.51, 16.29], [-2.8, 4.39, 16.29], [0.09, 6.27, 16.29], [0.03, 2.73, 17.19], [2.36, 7.86, 17.2], [-2.07, 4.85, 17.65], [-0.57, 5.76, 17.67], [2.37, 9.59, 17.72], [0.04, 1.02, 17.73], [-0.58, 4.02, 18.18], [-2.08, 6.57, 18.19], [-2.15, 3.84, 19.12], [0.42, 5.26, 19.14], [-0.57, 6.75, 19.11], [4.06, 9.14, 18.99], [-2.99, 5.33, 19.11], [5.16, 8.22, 19.07], [-2.86, 2.43, 19.1], [-2.17, 6.55, 20.0], [-0.67, 4.04, 20.05], [-0.04, 1.02, 20.43], [2.34, 9.52, 20.42], [-0.66, 5.74, 20.61], [-2.21, 4.84, 20.61], [2.36, 7.75, 21.0], [-0.06, 2.77, 20.98], [0.82, 7.61, 21.96], [3.33, 9.01, 21.83], [2.23, 10.57, 21.81], [-4.17, 5.32, 22.45], [-0.89, 1.54, 21.84], [-3.13, 4.38, 21.88], [-0.08, 6.28, 22.07], [0.04, 2.81, 22.76], [2.44, 7.77, 22.85], [2.16, 9.44, 23.11], [0.18, 1.18, 23.14], [-3.58, 4.47, 36.61], [1.23, 8.25, 35.92], [1.51, 11.17, 34.99], [-4.73, 5.42, 34.08], [0.16, 9.26, 33.15], [0.39, 12.14, 32.22], [-3.52, 4.49, 31.33], [1.35, 8.32, 30.43], [1.56, 11.19, 29.5], [-4.67, 5.47, 28.58], [0.23, 9.29, 27.71], [-5.41, 4.54, 26.71], [-3.42, 4.58, 25.86], [1.38, 8.4, 24.96], [-4.12, 3.69, 24.06], [-0.65, 8.31, 36.61], [-1.7, 4.41, 35.92], [-1.43, 7.33, 34.99], [-1.79, 9.25, 34.08], [-2.77, 5.43, 33.15], [-2.55, 8.3, 32.22], [-0.59, 8.32, 31.33], [-1.58, 4.48, 30.43], [-1.37, 7.36, 29.5], [-1.72, 9.29, 28.62], [-2.72, 5.47, 27.69], [-2.45, 8.3, 26.8], [-0.54, 8.32, 25.87], [-1.47, 4.52, 24.92], [-1.09, 7.44, 23.91], [-1.27, 2.56, 36.61], [3.55, 6.33, 35.92], [3.82, 9.25, 34.99], [-2.42, 3.5, 34.08], [2.48, 7.34, 33.15], [2.7, 10.22, 32.22], [-1.21, 2.57, 31.33], [3.66, 6.4, 30.43], [3.88, 9.28, 29.5], [-2.36, 3.54, 28.59], [2.52, 7.38, 27.69], [-3.13, 2.61, 26.75], [-1.2, 2.59, 25.92], [3.62, 6.46, 24.9], [-1.82, 1.56, 24.15], [1.67, 6.39, 36.61], [0.61, 2.5, 35.92], [0.88, 5.42, 34.99], [0.52, 7.34, 34.08], [-0.46, 3.51, 33.15], [-0.23, 6.39, 32.22], [1.72, 6.4, 31.33], [0.73, 2.57, 30.43], [0.94, 5.44, 29.5], [0.58, 7.36, 28.59], [-0.41, 3.54, 27.71], [-0.19, 6.39, 26.71], [1.76, 6.45, 25.84], [0.73, 2.58, 25.06], [1.09, 5.54, 23.92], [-8.21, 8.31, 36.61], [-3.39, 12.08, 35.92], [-3.12, 15.0, 34.99], [-0.1, 1.59, 34.08], [-4.46, 13.09, 33.15], [5.02, 8.3, 32.22], [-8.15, 8.32, 31.33], [-3.27, 12.15, 30.43], [-3.06, 15.03, 29.5], [-0.05, 1.61, 28.6], [-4.43, 13.13, 27.67], [5.06, 8.28, 26.79], [-8.14, 8.27, 25.89], [-3.29, 12.09, 25.01], [-3.1, 14.67, 24.19], [-5.27, 12.14, 36.61], [-6.33, 8.25, 35.92], [-6.06, 11.17, 34.99], [2.83, 5.42, 34.08], [-7.4, 9.26, 33.15], [2.08, 4.47, 32.22], [-5.21, 12.15, 31.33], [-6.21, 8.32, 30.43], [-6.0, 11.19, 29.5], [2.89, 5.45, 28.58], [-7.35, 9.27, 27.7], [2.11, 4.5, 26.74], [-5.22, 12.18, 25.84], [-6.32, 8.33, 24.85], [-6.06, 11.32, 23.99], [-5.89, 6.39, 36.61], [-1.08, 10.16, 35.92], [-0.81, 13.08, 34.99], [-7.04, 7.34, 34.08], [-2.15, 11.18, 33.15], [-1.92, 14.05, 32.22], [-5.84, 6.4, 31.33], [-0.96, 10.23, 30.43], [-0.75, 13.11, 29.5], [-6.97, 7.36, 28.59], [-2.08, 11.22, 27.73], [-1.82, 14.03, 26.76], [-5.77, 6.43, 25.74], [-0.87, 10.27, 25.03], [-6.49, 5.61, 23.71], [-2.96, 10.22, 36.61], [-4.02, 6.33, 35.92], [-3.74, 9.25, 34.99], [-4.11, 11.17, 34.08], [-5.08, 7.34, 33.15], [-4.86, 10.22, 32.22], [-2.9, 10.24, 31.33], [-3.9, 6.4, 30.43], [-3.69, 9.28, 29.5], [-4.05, 11.21, 28.61], [-5.04, 7.38, 27.63], [-4.86, 10.26, 26.81], [-2.83, 10.28, 26.01], [-3.78, 6.47, 24.87], [-3.75, 9.17, 24.45]], "relaxed_positions_A": [[-1.21, 12.54, 6.59], [-5.67, 5.7, 6.59], [0.2, 11.83, 7.12], [-7.07, 6.41, 7.13], [-1.31, 11.43, 7.9], [-4.58, 5.27, 7.91], [-5.52, 6.82, 7.88], [-0.91, 9.14, 7.65], [-2.15, 12.97, 7.93], [0.1, 8.23, 8.01], [-1.94, 10.05, 8.0], [-7.11, 6.59, 8.84], [0.25, 11.68, 8.84], [0.87, 8.69, 9.26], [-2.68, 9.57, 9.26], [-5.61, 5.76, 9.33], [-1.25, 12.51, 9.34], [-2.69, 7.86, 9.81], [0.87, 10.39, 9.81], [-4.21, 7.67, 10.7], [-1.67, 9.08, 10.7], [-2.64, 10.59, 10.7], [-3.04, 12.98, 10.75], [-0.03, 9.17, 10.71], [-1.96, 12.05, 10.71], [-4.94, 6.26, 10.7], [0.86, 10.4, 11.6], [-2.68, 7.86, 11.61], [-1.24, 12.52, 12.06], [-5.61, 5.76, 12.08], [-2.67, 9.59, 12.12], [0.87, 8.68, 12.14], [0.26, 11.69, 12.59], [-7.12, 6.57, 12.6], [-1.28, 11.5, 13.5], [-4.61, 5.25, 13.5], [-5.58, 6.77, 13.5], [-0.95, 9.15, 13.5], [-2.13, 13.01, 13.5], [0.14, 8.22, 13.5], [-2.02, 10.1, 13.5], [-7.12, 6.57, 14.4], [0.26, 11.69, 14.41], [0.87, 8.68, 14.86], [-2.67, 9.59, 14.87], [-5.61, 5.76, 14.92], [-1.24, 12.52, 14.93], [-2.68, 7.86, 15.39], [0.86, 10.4, 15.39], [-4.21, 7.66, 16.29], [-1.68, 9.08, 16.29], [-2.64, 10.6, 16.29], [-3.06, 12.99, 16.29], [-0.03, 9.17, 16.29], [-1.97, 12.06, 16.29], [-4.95, 6.27, 16.29], [0.86, 10.4, 17.19], [-2.68, 7.86, 17.2], [-1.24, 12.52, 17.65], [-5.61, 5.76, 17.67], [-2.67, 9.59, 17.72], [0.87, 8.68, 17.73], [0.26, 11.69, 18.18], [-7.12, 6.57, 18.19], [-1.27, 11.52, 19.08], [-4.61, 5.27, 19.09], [-5.57, 6.78, 19.06], [-0.94, 9.15, 19.07], [-2.12, 13.0, 19.09], [0.13, 8.18, 19.05], [-2.0, 10.11, 19.06], [-7.11, 6.57, 19.94], [0.26, 11.7, 19.96], [0.87, 8.59, 20.39], [-2.71, 9.64, 20.41], [-5.58, 5.83, 20.52], [-1.18, 12.56, 20.51], [-2.79, 7.87, 20.92], [0.79, 10.32, 20.85], [-4.34, 7.78, 21.95], [-1.66, 8.98, 21.67], [-2.47, 10.72, 21.77], [-2.96, 12.67, 22.71], [-0.08, 9.01, 21.64], [-1.65, 12.09, 21.91], [-5.12, 6.4, 21.95], [-0.78, 11.17, 23.0], [-2.76, 7.98, 22.7], [-2.13, 9.82, 23.18], [0.59, 10.05, 22.6], [3.0, 4.87, 6.59], [-4.84, 13.37, 6.59], [-4.84, 11.83, 7.12], [3.01, 6.41, 7.13], [-6.36, 11.43, 7.9], [-3.75, 12.94, 7.91], [4.56, 6.82, 7.88], [-5.95, 9.14, 7.65], [2.06, 5.3, 7.93], [-4.94, 8.23, 8.01], [-6.98, 10.05, 8.0], [2.97, 6.59, 8.84], [-4.79, 11.68, 8.84], [-4.17, 8.69, 9.26], [-7.72, 9.57, 9.26], [-4.78, 13.43, 9.33], [2.96, 4.85, 9.34], [-7.73, 7.86, 9.81], [-4.17, 10.39, 9.81], [-0.0, 0.01, 10.7], [-6.71, 9.08, 10.7], [1.57, 2.93, 10.7], [1.17, 5.32, 10.75], [-5.07, 9.17, 10.71], [2.25, 4.38, 10.71], [-4.11, 13.93, 10.7], [-4.18, 10.4, 11.6], [-7.72, 7.86, 11.61], [2.97, 4.85, 12.06], [-4.78, 13.42, 12.08], [-7.72, 9.59, 12.12], [-4.17, 8.68, 12.14], [-4.79, 11.69, 12.59], [2.97, 6.57, 12.6], [-6.32, 11.5, 13.5], [-3.78, 12.92, 13.5], [4.5, 6.77, 13.5], [-5.99, 9.15, 13.5], [2.08, 5.34, 13.5], [-4.9, 8.22, 13.5], [-7.06, 10.1, 13.5], [2.97, 6.57, 14.4], [-4.79, 11.69, 14.41], [-4.17, 8.68, 14.86], [-7.72, 9.59, 14.87], [-4.78, 13.42, 14.92], [2.97, 4.85, 14.93], [-7.72, 7.86, 15.39], [-4.18, 10.4, 15.39], [-3.38, 15.33, 16.29], [-6.72, 9.08, 16.29], [1.57, 2.94, 16.29], [1.15, 5.32, 16.29], [-5.07, 9.17, 16.29], [2.24, 4.39, 16.29], [-4.12, 13.93, 16.29], [-4.18, 10.4, 17.19], [-7.72, 7.86, 17.2], [2.97, 4.85, 17.65], [-4.78, 13.42, 17.67], [-7.72, 9.59, 17.72], [-4.17, 8.68, 17.73], [-4.79, 11.69, 18.18], [2.97, 6.57, 18.19], [2.94, 3.86, 19.11], [-3.77, 12.92, 19.13], [4.51, 6.76, 19.12], [-6.03, 9.16, 19.03], [2.09, 5.35, 19.11], [-4.93, 8.24, 19.01], [-7.08, 10.13, 19.06], [3.0, 6.55, 20.02], [-4.78, 11.72, 20.03], [-4.22, 8.7, 20.34], [1.44, 1.96, 20.36], [-4.71, 13.41, 20.64], [3.01, 4.87, 20.59], [-7.75, 7.86, 20.84], [-4.2, 10.45, 21.02], [-3.24, 15.16, 21.85], [-6.76, 9.1, 21.6], [1.58, 2.99, 21.78], [1.0, 5.35, 21.71], [-5.21, 9.15, 21.48], [2.16, 4.46, 21.88], [-3.89, 13.78, 22.01], [-3.66, 10.9, 23.04], [-7.52, 7.89, 22.64], [-7.48, 9.56, 23.14], [-4.96, 9.78, 22.8], [-2.04, 4.87, 6.59], [-0.63, 5.7, 6.59], [-0.63, 4.17, 7.12], [-2.03, 6.41, 7.13], [-2.15, 3.76, 7.9], [0.46, 5.27, 7.91], [-0.48, 6.82, 7.88], [-1.74, 1.48, 7.65], [-2.98, 5.3, 7.93], [5.14, 8.23, 8.01], [-2.77, 2.39, 8.0], [-2.07, 6.59, 8.84], [-0.58, 4.01, 8.84], [0.04, 1.02, 9.26], [2.36, 9.57, 9.26], [-0.56, 5.76, 9.33], [-2.08, 4.85, 9.34], [2.35, 7.86, 9.81], [0.04, 2.72, 9.81], [0.83, 7.67, 10.7], [3.37, 9.08, 10.7], [-3.47, 2.93, 10.7], [-3.87, 5.32, 10.75], [-0.86, 1.5, 10.71], [-2.79, 4.38, 10.71], [0.1, 6.26, 10.7], [0.03, 2.73, 11.6], [2.36, 7.86, 11.61], [-2.07, 4.85, 12.06], [-0.57, 5.76, 12.08], [2.37, 9.59, 12.12], [0.04, 1.02, 12.14], [-0.58, 4.02, 12.59], [-2.08, 6.57, 12.6], [-2.11, 3.83, 13.5], [0.43, 5.25, 13.5], [-0.54, 6.77, 13.5], [-1.78, 1.49, 13.5], [-2.96, 5.34, 13.5], [5.18, 8.22, 13.5], [-2.85, 2.44, 13.5], [-2.08, 6.57, 14.4], [-0.58, 4.02, 14.41], [0.04, 1.02, 14.86], [2.37, 9.59, 14.87], [-0.57, 5.76, 14.92], [-2.07, 4.85, 14.93], [2.36, 7.86, 15.39], [0.03, 2.73, 15.39], [0.83, 7.66, 16.29], [3.36, 9.08, 16.29], [-3.47, 2.94, 16.29], [-3.89, 5.32, 16.29], [-0.86, 1.51, 16.29], [-2.8, 4.39, 16.29], [0.09, 6.27, 16.29], [0.03, 2.73, 17.19], [2.36, 7.86, 17.2], [-2.07, 4.85, 17.65], [-0.57, 5.76, 17.67], [2.37, 9.59, 17.72], [0.04, 1.02, 17.73], [-0.58, 4.02, 18.18], [-2.08, 6.57, 18.19], [-2.15, 3.85, 19.13], [0.41, 5.25, 19.14], [-0.56, 6.75, 19.12], [4.06, 9.14, 19.06], [-2.99, 5.34, 19.1], [5.16, 8.23, 19.08], [-2.86, 2.43, 19.1], [-2.14, 6.56, 20.01], [-0.66, 4.04, 20.06], [-0.02, 1.0, 20.45], [2.35, 9.53, 20.45], [-0.65, 5.75, 20.63], [-2.22, 4.85, 20.65], [2.37, 7.77, 21.02], [-0.04, 2.77, 21.02], [0.83, 7.63, 21.99], [3.34, 9.02, 21.86], [2.22, 10.59, 21.84], [-4.2, 5.36, 22.54], [-0.87, 1.53, 21.85], [-3.16, 4.41, 21.92], [-0.03, 6.29, 22.09], [0.15, 2.83, 22.82], [2.44, 7.77, 22.88], [2.16, 9.43, 23.15], [0.12, 1.16, 23.14], [-3.6, 4.39, 36.7], [1.22, 8.16, 36.01], [1.49, 11.08, 35.07], [-4.74, 5.34, 34.17], [0.15, 9.18, 33.23], [0.38, 12.05, 32.31], [-3.54, 4.4, 31.42], [1.34, 8.23, 30.52], [1.55, 11.11, 29.59], [-4.68, 5.37, 28.67], [0.22, 9.2, 27.8], [-5.39, 4.45, 26.78], [-3.4, 4.49, 25.96], [1.42, 8.32, 25.04], [-4.06, 3.67, 24.11], [-0.66, 8.22, 36.7], [-1.72, 4.33, 36.01], [-1.44, 7.25, 35.07], [-1.81, 9.17, 34.17], [-2.79, 5.34, 33.23], [-2.56, 8.22, 32.31], [-0.6, 8.23, 31.42], [-1.6, 4.4, 30.52], [-1.39, 7.28, 29.59], [-1.73, 9.21, 28.71], [-2.73, 5.38, 27.81], [-2.42, 8.25, 26.89], [-0.52, 8.26, 25.94], [-1.44, 4.47, 25.1], [-1.09, 7.24, 24.05], [-1.28, 2.47, 36.7], [3.53, 6.24, 36.01], [3.8, 9.16, 35.07], [-2.43, 3.42, 34.17], [2.46, 7.26, 33.23], [2.69, 10.14, 32.31], [-1.23, 2.48, 31.42], [3.65, 6.32, 30.52], [3.86, 9.19, 29.59], [-2.37, 3.45, 28.69], [2.51, 7.29, 27.78], [-3.11, 2.52, 26.85], [-1.18, 2.51, 26.02], [3.67, 6.42, 24.99], [-1.84, 1.53, 24.24], [1.65, 6.31, 36.7], [0.59, 2.41, 36.01], [0.87, 5.33, 35.07], [0.51, 7.25, 34.17], [-0.47, 3.43, 33.23], [-0.25, 6.3, 32.31], [1.71, 6.32, 31.42], [0.71, 2.48, 30.52], [0.93, 5.36, 29.59], [0.57, 7.28, 28.68], [-0.42, 3.45, 27.81], [-0.17, 6.33, 26.81], [1.77, 6.36, 25.92], [0.74, 2.5, 25.11], [1.13, 5.46, 24.0], [-8.22, 8.22, 36.7], [-3.41, 11.99, 36.01], [-3.13, 14.91, 35.07], [-0.12, 1.5, 34.17], [-4.48, 13.01, 33.23], [5.0, 8.22, 32.31], [-8.17, 8.23, 31.42], [-3.29, 12.07, 30.52], [-3.08, 14.94, 29.59], [-0.05, 1.53, 28.7], [-4.44, 13.04, 27.76], [5.06, 8.22, 26.88], [-8.13, 8.2, 25.95], [-3.26, 12.04, 25.06], [-3.08, 14.65, 24.23], [-5.29, 12.06, 36.7], [-6.34, 8.16, 36.01], [-6.07, 11.08, 35.07], [2.82, 5.34, 34.17], [-7.41, 9.18, 33.23], [2.07, 4.39, 32.31], [-5.23, 12.07, 31.42], [-6.23, 8.23, 30.52], [-6.01, 11.11, 29.59], [2.88, 5.36, 28.68], [-7.36, 9.18, 27.77], [2.13, 4.43, 26.81], [-5.18, 12.11, 25.93], [-6.24, 8.27, 24.99], [-6.02, 11.25, 24.11], [-5.91, 6.31, 36.7], [-1.1, 10.08, 36.01], [-0.82, 13.0, 35.07], [-7.06, 7.25, 34.17], [-2.16, 11.09, 33.23], [-1.94, 13.97, 32.31], [-5.85, 6.32, 31.42], [-0.98, 10.15, 30.52], [-0.76, 13.03, 29.59], [-6.99, 7.27, 28.67], [-2.09, 11.14, 27.81], [-1.81, 13.95, 26.82], [-5.75, 6.36, 25.82], [-0.84, 10.2, 25.07], [-6.43, 5.61, 23.73], [-2.97, 10.14, 36.7], [-4.03, 6.24, 36.01], [-3.76, 9.16, 35.07], [-4.12, 11.09, 34.17], [-5.1, 7.26, 33.23], [-4.87, 10.14, 32.31], [-2.92, 10.15, 31.42], [-3.91, 6.32, 30.52], [-3.7, 9.19, 29.59], [-4.05, 11.13, 28.7], [-5.04, 7.3, 27.74], [-4.82, 10.18, 26.89], [-2.8, 10.21, 26.06], [-3.73, 6.4, 25.06], [-3.69, 9.08, 24.5]], "largest_force_eV_per_A": 0.068}, "notes_on_the_results": {"warnings": ["Alone, the slab of B₄C has states deep in its gap, as a face that isn't fully reconstructed does. Its bare levels, the dipole and the work may therefore be far from a real surface's, and so may the line-up where the crystals hardly bond.", "The joined cell has rearranged, moving an atom of B in B₄C by 1.8 Å, and another search could end elsewhere.", "Alone, the slab of B₄C has rearranged, moving an atom of B by 2.1 Å, much as in the joined cell. Its bare levels are that slab's, and the work is measured against it."]}, "run_times": ["structure search with the learned potential PET-MAD and D3 (390 atoms): 2,595 s on 16 vCPUs (AMD EPYC).", "r²SCAN+rVV10 potentials and edges of a bulk crystal in our DFT code (15 atoms): 5 s on 16 vCPUs (AMD EPYC).", "HSE06 band edges of a bulk crystal in our DFT code (15 atoms): 6 s on 16 vCPUs (AMD EPYC).", "r²SCAN+rVV10 relaxation of a slab in our DFT code, 7 runs (120 to 390 atoms): 138 to 2,886 s each on 16 vCPUs (AMD EPYC, Intel Xeon).", "r²SCAN+rVV10 single point of a slab in our DFT code, 3 runs (390 atoms): 384 to 586 s each on 60 vCPUs (AMD EPYC, Intel Xeon).", "r²SCAN+rVV10 single point of a slab in our DFT code, 4 runs (120 to 270 atoms): 135 to 558 s each on 16 vCPUs (AMD EPYC, Intel Xeon)."]}